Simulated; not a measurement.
{"series": "Fe in conducting borides, oxides and phosphides, between the sites", "what_changes": "the host", "about": "These values are gathered from the members' own records, and the series may have further members that aren't given here. A pair of members is compared in the methods that have both. The methods disagree on it if two put it in opposite orders, each by more than any stated margin, and it's otherwise too close to tell if one is within that margin. Signs are counted likewise. A percentage is null where the mean size is within the margin. Agreement between methods doesn't show that they're right.", "quantities": [{"quantity": "the solution energy from the guest's element, in eV", "methods_and_checks": [{"for": ["TiB₂", "ZrB₂", "NbB₂", "MoP", "HfB₂", "TaB₂", "IrO₂"], "about": "Calculated in the DFT code at 0 K, at r²SCAN's structures, which began from a learned potential's search. The other methods are single points. These solution energies haven't been checked against measurements."}, {"for": ["RuO₂"], "about": "The other methods are single points. These solution energies haven't been checked against measurements."}], "members": [{"member": "TiB₂", "note": "Its own record lists a doubt.", "r²SCAN": 8.11, "PBEsol": 7.49, "RPBE": 7.51, "optB86b-vdW": 7.39}, {"member": "ZrB₂", "note": "In its lowest form the guest has taken a host atom's site, and pushed that atom out. Its own record lists a doubt.", "r²SCAN": 7.4, "PBEsol": 7.14, "RPBE": 6.92, "optB86b-vdW": 6.96}, {"member": "NbB₂", "note": "In its lowest form the guest has taken a host atom's site, and pushed that atom out. Its own record lists a doubt.", "r²SCAN": 5.38, "PBEsol": 4.96, "RPBE": 4.88, "optB86b-vdW": 4.81}, {"member": "MoP", "r²SCAN": 3.58, "PBEsol": 2.97, "RPBE": 3.1, "optB86b-vdW": 3.01}, {"member": "RuO₂"}, {"member": "HfB₂", "note": "In its lowest form the guest has taken a host atom's site, and pushed that atom out. Its own record lists a doubt.", "r²SCAN": 8.08, "PBEsol": 7.61, "RPBE": 7.26, "optB86b-vdW": 7.39}, {"member": "TaB₂", "note": "In its lowest form the guest has taken a host atom's site, and pushed that atom out. Its own record lists a doubt.", "r²SCAN": 4.83, "PBEsol": 4.43, "RPBE": 4.23, "optB86b-vdW": 4.25}, {"member": "IrO₂", "r²SCAN": 1.63, "PBEsol": 2.42, "RPBE": 2.19, "optB86b-vdW": 2.22}]}, {"quantity": "the migration barrier as an interstitial, along the easiest direction, in eV", "methods_and_checks": [{"for": ["TiB₂", "ZrB₂", "NbB₂", "MoP", "HfB₂", "TaB₂", "IrO₂"], "about": "Calculated in the DFT code at 0 K, at r²SCAN's structures, which began from a learned potential's search. The other methods are single points. Interstitials' barriers in compounds haven't been checked against measurements."}, {"for": ["RuO₂"], "about": "The other methods are single points. Interstitials' barriers in compounds haven't been checked against measurements."}], "members": [{"member": "TiB₂", "note": "Its own record lists a doubt.", "r²SCAN": 0.22, "PBEsol": 0.19, "RPBE": 0.21, "optB86b-vdW": 0.19}, {"member": "ZrB₂", "note": "In its lowest form the guest has taken a host atom's site, and pushed that atom out. Its own record lists a doubt.", "r²SCAN": 1.46, "PBEsol": 1.05, "RPBE": 1.39, "optB86b-vdW": 1.2}, {"member": "NbB₂", "note": "In its lowest form the guest has taken a host atom's site, and pushed that atom out. Its own record lists a doubt.", "r²SCAN": 2.03, "PBEsol": 1.9, "RPBE": 2.02, "optB86b-vdW": 1.91}, {"member": "MoP", "r²SCAN": 1.52, "PBEsol": 1.69, "RPBE": 1.53, "optB86b-vdW": 1.59}, {"member": "RuO₂"}, {"member": "HfB₂", "note": "In its lowest form the guest has taken a host atom's site, and pushed that atom out. Its own record lists a doubt.", "r²SCAN": 1.55, "PBEsol": 1.32, "RPBE": 1.72, "optB86b-vdW": 1.46}, {"member": "TaB₂", "note": "In its lowest form the guest has taken a host atom's site, and pushed that atom out. Its own record lists a doubt.", "r²SCAN": 2.98, "PBEsol": 2.78, "RPBE": 2.95, "optB86b-vdW": 2.79}, {"member": "IrO₂", "r²SCAN": 0.35, "PBEsol": 0.37, "RPBE": 0.35, "optB86b-vdW": 0.34}]}]}